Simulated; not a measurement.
{"title": "Zr dissolved in ordered Ti₂CN", "series": ["Guests in ordered Ti₂CN, on the Ti site", "Zr in conducting nitrides, on a metal's site"], "method": "Plane-wave PAW DFT in our DFT code, in a neutral periodic cell of the ideal crystal, of fixed size, at 0 K, with no zero-point energy or spin–orbit coupling. The learned potential PET-OMat-S 1.0 proposed starting structures, and gives none of the values. r²SCAN relaxed them with quicker settings: a 2×2×2 k-mesh, a smearing of 0.2 eV, coarser grids, larger cores for a host's late metals, and plane waves that fade out around 390 eV. r²SCAN's energies are single points at those structures, on a 6×6×6 mesh (interpolated from a coarser one) with that cutoff at 510 eV and a search for lower electronic and magnetic states, and are extrapolated from a smearing of 0.1 eV to none. PBEsol, RPBE and optB86b-vdW gave single points on the coarse mesh, with spin only where r²SCAN has moments and with those structures stretched to each one's own lattice, and take r²SCAN's correction for the mesh.", "definitions": "A solution energy is that of putting one guest atom in the crystal, and is positive where that costs energy. The guest comes from hexagonal close-packed Zr. A removed host atom joins its own pure element (hexagonal close-packed Ti; diamond; N₂ gas), so energies for different sites aren't for one equilibrium. A relaxation volume is by how much the defect would swell the crystal at a fixed shape (which the bulk modulus also assumes), from the cell's pressure. The strain energy is roughly what that swelling would take off the solution energy, and hasn't been taken off.", "known_errors": "These solution energies haven't been checked against measurements. In tests, a final mesh 1.6 times as dense moved 9 solution energies by 0.03 eV on average (0.9% of their size, and 0.06 eV at most). Cells of twice the size moved 15 solution energies by 0.05 eV on average (1.4% of their size, and 0.19 eV at most). VASP in our DFT code's place moved 9 solution energies by 0.01 eV on average (0.3% of their size, and 0.03 eV at most).", "host": {"name": "ordered Ti₂CN", "structure": "rock salt with C and N in the γ-LiFeO₂ order, as a model of the random alloy", "space_group": "I4_1/amd (141)", "r²SCAN lattice constants, Å": [4.272, 4.272, 8.582], "r²SCAN bulk modulus, GPa": 280, "supercell": "128 sites, at least 12.08 Å from their images", "formation energy, eV per atom": {"r²SCAN": -1.54, "PBEsol": -1.47, "RPBE": -1.24, "optB86b-vdW": -1.49}, "r²SCAN mean Bader charges, e": {"Ti": 1.83, "C": -1.9, "N": -1.76}}, "sites": {"on the Ti site": {"solution energy, eV": {"against pure Ti": {"r²SCAN": 0.6, "PBEsol": 0.61, "RPBE": 0.47, "optB86b-vdW": 0.56}}, "agreement": "r²SCAN, PBEsol, RPBE and optB86b-vdW put it from 0.47 to 0.61 eV, a spread of 23% of r²SCAN's value.", "in r²SCAN": {"guest's nearest atoms' distances, Å": {"N": [2.2, 2.2, 2.2], "C": [2.21, 2.21, 2.22]}, "guest's Bader charge, e": 2.05, "guest's Bader volume, Å³": 10.2, "guest's moment, μB": 0.0, "relaxation volume, Å³": 6.2, "those distances in the perfect crystal, Å": {"C": [2.12, 2.14, 2.14], "N": [2.14, 2.14, 2.17]}, "guest's distance from the site, Å": 0.04, "largest move of a host atom, Å": 0.07, "strain energy of the fixed cell, eV": 0.03, "atoms around the guest (x y z from it, Å)": "N -2.20 0.00 0.01; N 2.20 0.00 0.01; N 0.00 0.00 -2.20; C 0.00 -2.21 0.01; C 0.00 2.21 0.01; C 0.00 0.00 2.22; Ti 0.00 -2.16 2.15; Ti 0.00 2.16 2.15; Ti 0.00 -2.18 -2.13; Ti 0.00 2.18 -2.13; Ti -2.15 -2.17 -0.01; Ti -2.15 2.17 -0.01; Ti 2.15 2.17 -0.01; Ti 2.15 -2.17 -0.01; Ti -2.16 0.00 -2.18; Ti 2.16 0.00 -2.18; Ti 2.14 0.00 2.20; Ti -2.14 0.00 2.20"}}}, "run_times": ["r²SCAN relaxation of the perfect supercell, in our DFT code (128 atoms): 63 s on 16 vCPUs (AMD EPYC).", "r²SCAN single points at the full cutoff, on the fine mesh with a search for lower electronic states, and on the coarse mesh, in our DFT code (128 atoms): 909 s on 16 vCPUs (AMD EPYC).", "single points in PBEsol, RPBE, optB86b-vdW, in our DFT code (128 atoms): 143 s on 8 vCPUs (AMD EPYC).", "relaxations of a reference crystal or molecule in each functional, in our DFT code, 10 runs (2 to 8 atoms): 5 to 119 s each on 8 vCPUs (AMD EPYC).", "a search for single sites' forms with the learned potential PET-OMat-S 1.0, which only proposes structures (128 atoms): 66 s on 4 vCPUs (AMD EPYC).", "r²SCAN relaxations of one site, in our DFT code (128 atoms): 89 s on 8 vCPUs (Intel Xeon 6975P-C).", "r²SCAN single points at the full cutoff, on the fine mesh with a search for lower electronic states, and on the coarse mesh, in our DFT code (128 atoms): 37 s on one H100.", "single points in PBEsol, RPBE, optB86b-vdW, in our DFT code (128 atoms): 12 s on one H100."]}